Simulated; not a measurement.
{"material": "P4₂/mnm TaO₂(110) on Pm-3m LaAlO₃(110)", "family": "metals on semiconductors and insulators", "design": {"substrate": "LaAlO3 Pm-3m", "film": "TaO2", "fit": 1}, "method": "One abrupt interface between two stoichiometric slabs in vacuum, at 0 K, with the film strained to the substrate. Indices are on the axes of each space group's standard setting. Each crystal was relaxed beforehand in r²SCAN+rVV10 in VASP. The learned potential PET-MAD ranked its faces and endings, and with D3 chose the arrangement, and but for magnetic metals and some other magnets set the film's thinning and inner displacements and each slab's far face, which DFT holds as they are. r²SCAN+rVV10 in our DFT code (PAW, 480 eV, dipole correction) relaxed up to 6 Å on each side of the interface, and the same atoms of each slab alone, for up to three pairs of endings. The values are those of the pair with the highest work of separation less the cost of its two cuts, which is the potential's less what the bare slabs gain in DFT. Band edges are those of the unstrained bulk crystals in HSE06, plus any spin–orbit shift from r²SCAN in VASP, lined up by the atoms' potentials in each slab's middle, and followed to the interface along any field there.", "check_against_measurements": {"summary": "The barriers were compared with published measurements on 249 pairs, whatever face was measured and with a pair's two barriers related by its measured gap, and were 0.45 eV off for electrons and 0.53 for holes (root mean square), with the largest misses on wide gaps. Their differences between two substrates under one metal beat predicting none, though for electrons only narrowly without the gaps of over 5 eV, but those between two metals on one substrate didn't: they were 0.44 eV off against 0.38, though 70% of those measured at 0.2 eV or more had the right sign. The works were compared with those of 62 pairs, mostly from liquid drops on ceramics or glass and then raised by 28% (the median by which the solid metals' calculated surface energies exceed their liquids' measured surface tensions), and were 0.76 J/m² too high on average, most of all on nitrides, SiC and diamond, and their differences were worse than predicting none (1.04 against 0.54 J/m²). The dipole is unchecked. Where two metals' barriers were calculated to differ by 0.65 eV or more, the measured difference was typically a third of that, so a ranking of metals is the calculation's, and may not hold in real contacts. The 25 electron barriers that were calculated at 0.6 eV or less, with 1.5 eV or more for holes, were 0.5 eV too low on average. About a fifth of the library was added after this comparison: most of its magnets, ordered alloys and semimetals, every crystal of over 24 atoms, and those with Pr, Nd or a noble gas. Eleven electron barriers with those metals, seven of them Cr's, were then 0.77 eV off, or 0.43 without Cr on BN, which was 2.2 eV too low. Three more were stopped unfinished.", "properties": {"electron barrier": {"bar": "missed, with an error in a change of substrate of 0.63 eV, against a bar of 0.40 and 1.31 for predicting no change", "least_change_taken_as_resolved": "0.65 eV"}, "hole barrier": {"bar": "missed, with an error in a change of substrate of 0.80 eV, against a bar of 0.40 and 1.71 for predicting no change", "least_change_taken_as_resolved": "0.8 eV"}}, "failed": {"a barrier's change between two metals on one substrate": "an error of 0.44 eV, against a bar of 0.40 and 0.38 for predicting no change", "work of separation": "an error in a change of 1.04 J/m², against a bar of 0.45 and 0.54 for predicting no change"}}, "known_limit": "Against measurements of liquid metals on crystals with a gap, this method's works of separation did worse than predicting no change. They are those of ideal, clean faces, and can be many times the measured ones, above all on diamond, SiC and nitrides.", "warnings": ["Nothing tests how far the two crystals would react in time, or whether this interface could be grown. Other faces, endings or oxygen contents can give very different values."], "caution": "Some of these results are doubtful; see the notes after them.", "substrate": {"formula": "LaAlO3", "space_group": "Pm-3m", "lattice_lengths_A": [3.775, 3.775, 3.775], "face": "(110)", "cells_in_the_ending": 1, "outer_planes_before_relaxing": "O, LaAlO at 1.3 Å, O₂ at 2.7 Å (the cut goes through a plane of O₂, and leaves it partly filled, with O)", "on_the_relaxed_bare_face": "each element's outermost atom lies at a depth of 0.0 Å for O, 0.9 Å for La and 1.1 Å for Al", "hse06_gap_eV": 4.87, "r2scan_rvv10_gap_without_spin_orbit_coupling_eV": 4.0, "spin_orbit_coupling_included": true, "bare_ionisation_energy_eV": 7.39, "bare_electron_affinity_eV": 2.52}, "film": {"formula": "TaO2", "space_group": "P4_2/mnm", "lattice_lengths_A": [4.948, 4.948, 2.853], "face": "(110)", "cells_in_the_ending": 1, "outer_planes_before_relaxing": "O, Ta₂O₂ at 1.5 Å", "on_the_relaxed_bare_face": "each element's outermost atom lies at a depth of 0.0 Å for O and 1.2 Å for Ta", "note": "The lattice lengths are the unstrained crystal's, and the bare levels the strained film's.", "bare_work_function_eV": 3.54}, "fit": "4 cells of TaO₂(110) on 4 of LaAlO₃(110), with [1-1-1] along [001], in 80.6 Å² and 236 atoms; the film is strained by +3.1% and −2.1% in the plane and +0.3% along its normal", "values": {"electron_barrier_eV": 0.86, "hole_barrier_eV": 4.01, "work_of_separation_J_per_m2": 2.01, "shortest_distance_across_A": 1.82, "interface_dipole_eV": 0.16}, "standard_errors": {}, "definitions": {"electron_barrier_eV": "The substrate's conduction edge less the Fermi level.", "hole_barrier_eV": "The Fermi level less the substrate's valence edge.", "work_of_separation_J_per_m2": "The energy to part the interface into two relaxed slabs, with the film still strained.", "shortest_distance_across_A": "The shortest distance between an atom of the substrate and one of the film.", "interface_dipole_eV": "How far joining raises the film's levels against the substrate's, from where a common vacuum level puts them."}, "search": ["the learned potential PET-MAD, with D3's dispersion, relaxed 32 placings, and has a work of separation of 2.05 J/m² for this one", "LaAlO₃ ends, before relaxing and in one cell of its face, in O, LaAlO at 1.3 Å, O₂ at 2.7 Å (the cut goes through a plane of O₂, and leaves it partly filled, with O)", "TaO₂ ends, before relaxing and in one cell of its face, in O, Ta₂O₂ at 1.5 Å"], "other_endings": [], "bonding": "shortest distance across 1.82 Å (O–Al, the film's atom first); contacts within 1.17 times their covalent radii and 0.7 Å of both atoms' shortest: O–Al 2.5 per nm² at 1.82–1.90 Å, Ta–O 5.0 per nm² at 1.97–2.09 Å, O–La 9.9 per nm² at 2.36–3.18 Å", "structure": {"cell_A": [[-7.55, 0.0, 0.0], [-3.775, -10.677, 0.0], [0.0, 0.0, 46.08]], "symbols": "O La Al O O O La Al O O O La Al O O O La Al O O O La Al O O O La Al O O O La Al O O O La Al O O O La Al O O O La Al O O O La Al O O O La Al O O O La Al O O O La Al O O O La Al O O O La Al O O O La Al O O O La Al O O O La Al O O O La Al O O O La Al O O O La Al O O O La Al O O O La Al O O O La Al O O O La Al O O O La Al O O O La Al O O O Ta Ta O O O O Ta Ta O O O O Ta Ta O O O O Ta Ta O O O O Ta Ta O O O O Ta Ta O O O O Ta Ta O O O O Ta Ta O O O O Ta Ta O O O O Ta Ta O O O O Ta Ta O O O O Ta Ta O O O O Ta Ta O O O O Ta Ta O O O O Ta Ta O O O O Ta Ta O O O", "substrate_atoms": 140, "positions_from_the_learned_potential_A": [[-5.66, -1.01, 6.94], [-7.55, -0.06, 7.91], [-5.66, -2.51, 8.02], [-7.55, -2.81, 7.84], [-5.66, -4.06, 9.15], [-5.66, -1.44, 9.47], [-7.55, -2.69, 10.65], [-9.44, -10.67, 10.63], [-3.77, -10.66, 10.63], [-5.66, -1.27, 12.04], [-5.66, -3.96, 11.92], [-7.55, -5.34, 13.3], [-5.66, -2.67, 13.3], [-7.55, -2.67, 13.3], [-5.66, -4.0, 14.64], [-5.66, -1.33, 14.64], [-7.55, -2.67, 15.97], [-5.66, -5.34, 15.97], [-7.55, -5.34, 15.97], [-5.66, -1.33, 17.31], [-5.66, -4.0, 17.31], [-7.55, -5.34, 18.64], [-5.66, -2.67, 18.64], [-7.55, -2.67, 18.64], [-5.63, -4.01, 19.97], [-5.65, -1.33, 19.98], [-7.56, -2.66, 21.29], [-5.69, -5.33, 21.28], [-7.56, -5.27, 21.27], [-5.62, -1.37, 22.63], [-5.67, -4.03, 22.62], [-7.54, -5.32, 24.06], [-5.71, -2.68, 23.95], [-7.62, -2.6, 23.82], [-5.73, -1.29, 25.23], [-1.89, -1.01, 6.94], [-3.77, -0.06, 7.91], [-1.89, -2.51, 8.02], [-3.77, -2.81, 7.84], [-1.89, -4.06, 9.15], [-1.89, -1.44, 9.47], [-3.78, -2.69, 10.65], [-5.66, -10.67, 10.63], [-7.55, -10.66, 10.63], [-1.89, -1.27, 12.04], [-1.89, -3.96, 11.92], [-3.77, -5.34, 13.3], [-1.89, -2.67, 13.3], [-3.77, -2.67, 13.3], [-1.89, -4.0, 14.64], [-1.89, -1.33, 14.64], [-3.77, -2.67, 15.97], [-1.89, -5.34, 15.97], [-3.77, -5.34, 15.97], [-1.89, -1.33, 17.31], [-1.89, -4.0, 17.31], [-3.77, -5.34, 18.64], [-1.89, -2.67, 18.64], [-3.77, -2.67, 18.64], [-1.92, -3.96, 20.07], [-1.89, -1.28, 19.94], [-3.81, -2.68, 21.28], [-9.42, -5.35, 21.33], [-3.77, -5.38, 21.36], [-1.99, -1.44, 22.53], [-1.89, -4.16, 22.9], [-3.89, -5.32, 23.91], [-1.92, -2.61, 23.96], [-3.78, -2.77, 23.97], [-1.95, -1.06, 25.08], [-5.66, -6.35, 6.94], [-7.55, -5.4, 7.91], [-5.66, -7.85, 8.02], [-7.55, -8.15, 7.84], [-5.66, -9.4, 9.15], [-5.66, -6.78, 9.47], [-7.55, -8.03, 10.65], [-5.66, -5.33, 10.63], [-7.55, -5.32, 10.63], [-5.66, -6.61, 12.04], [-5.66, -9.3, 11.92], [-3.77, 0.0, 13.3], [-5.66, -8.01, 13.3], [-7.55, -8.01, 13.3], [-5.66, -9.34, 14.64], [-5.66, -6.67, 14.64], [-7.55, -8.01, 15.97], [-1.89, 0.0, 15.97], [-3.77, 0.0, 15.97], [-5.66, -6.67, 17.31], [-5.66, -9.34, 17.31], [-3.77, 0.0, 18.64], [-5.66, -8.01, 18.64], [-7.55, -8.01, 18.64], [-5.63, -9.3, 20.06], [-5.67, -6.67, 19.98], [-7.54, -8.01, 21.25], [-1.88, -0.02, 21.32], [-7.55, -10.6, 21.33], [-5.78, -6.68, 22.61], [-5.57, -9.48, 22.85], [-3.8, -0.11, 23.9], [-5.63, -7.97, 23.86], [-7.48, -8.3, 24.02], [-5.53, -6.81, 25.23], [-9.44, -6.35, 6.94], [-3.77, -5.4, 7.91], [-9.44, -7.85, 8.02], [-3.77, -8.15, 7.84], [-9.44, -9.4, 9.15], [-9.44, -6.78, 9.47], [-3.78, -8.03, 10.65], [-1.89, -5.33, 10.63], [-3.77, -5.32, 10.63], [-9.44, -6.61, 12.04], [-9.44, -9.3, 11.92], [0.0, 0.0, 13.3], [-9.44, -8.01, 13.3], [-3.77, -8.01, 13.3], [-9.44, -9.34, 14.64], [-9.44, -6.67, 14.64], [-3.77, -8.01, 15.97], [-5.66, 0.0, 15.97], [0.0, 0.0, 15.97], [-9.44, -6.67, 17.31], [-9.44, -9.34, 17.31], [0.0, 0.0, 18.64], [-9.44, -8.01, 18.64], [-3.77, -8.01, 18.64], [-9.46, -9.31, 20.05], [-9.43, -6.66, 19.98], [-3.75, -8.02, 21.27], [-5.68, -0.02, 21.33], [-7.55, -0.04, 21.37], [-9.27, -6.72, 22.58], [-9.46, -9.47, 22.84], [-7.54, -0.08, 24.1], [-9.38, -7.94, 23.87], [-3.71, -7.93, 23.76], [-9.14, -6.85, 25.32], [-8.21, -6.93, 39.14], [-3.95, -8.27, 37.56], [-7.72, -8.25, 37.87], [-9.68, -9.08, 37.98], [-4.83, -10.12, 38.0], [-8.21, -6.93, 36.38], [-4.0, -8.27, 35.72], [-8.23, -6.93, 34.24], [-3.51, -9.6, 34.17], [-5.37, -10.4, 34.29], [-9.2, -8.81, 34.31], [-3.98, -8.27, 32.71], [-8.22, -6.93, 32.22], [-3.93, -8.41, 30.64], [-7.7, -8.1, 30.78], [-9.54, -9.01, 30.82], [-4.99, -10.19, 30.81], [-8.21, -6.93, 29.2], [-4.18, -8.14, 28.7], [-8.42, -7.04, 27.15], [-3.55, -9.88, 27.87], [-5.52, -10.22, 27.55], [-9.33, -8.95, 27.47], [-3.96, -8.67, 26.23], [-7.27, -9.6, 39.14], [-6.78, -0.26, 37.56], [-3.0, -0.25, 37.87], [-4.96, -1.07, 37.98], [-7.66, -2.11, 38.0], [-7.26, -9.6, 36.38], [-6.83, -0.27, 35.72], [-7.28, -9.6, 34.24], [-6.34, -1.6, 34.17], [-8.2, -2.39, 34.29], [-4.49, -0.8, 34.31], [-6.81, -0.26, 32.71], [-7.28, -9.6, 32.22], [-6.75, -0.19, 30.67], [-3.01, -0.42, 30.73], [-4.88, -1.16, 30.84], [-7.71, -2.06, 30.7], [-7.39, -9.62, 29.46], [-6.07, -0.46, 28.8], [-7.34, -9.41, 27.62], [-5.65, -1.61, 27.17], [-1.82, -3.44, 26.06], [-3.92, -0.4, 26.69], [-7.65, -1.2, 27.05], [-2.55, -1.59, 39.14], [-5.84, -2.93, 37.56], [-2.05, -2.92, 37.87], [-4.02, -3.74, 37.98], [-6.72, -4.78, 38.0], [-2.54, -1.59, 36.38], [-5.89, -2.94, 35.72], [-2.57, -1.59, 34.24], [-5.4, -4.26, 34.17], [-7.25, -5.06, 34.29], [-3.54, -3.47, 34.31], [-5.86, -2.93, 32.71], [-2.56, -1.59, 32.22], [-5.83, -3.03, 30.67], [-2.01, -2.86, 30.67], [-3.89, -3.68, 30.63], [-6.9, -4.83, 30.71], [-2.42, -1.5, 29.11], [-6.13, -3.07, 28.67], [-2.14, -1.53, 27.04], [-5.86, -4.31, 27.08], [-7.49, -5.23, 26.95], [-3.94, -2.75, 27.33], [-5.91, -4.03, 25.16], [-1.6, -4.26, 39.14], [-4.89, -5.6, 37.56], [-8.66, -5.59, 37.87], [-3.07, -6.41, 37.98], [-5.77, -7.45, 38.0], [-1.6, -4.26, 36.38], [-4.94, -5.6, 35.72], [-1.62, -4.26, 34.24], [-4.45, -6.93, 34.17], [-6.31, -7.73, 34.29], [-2.6, -6.14, 34.31], [-4.92, -5.6, 32.71], [-1.62, -4.26, 32.22], [-4.95, -5.5, 30.63], [-8.76, -5.65, 30.69], [-3.09, -6.43, 30.71], [-5.82, -7.44, 30.74], [-1.68, -4.3, 29.18], [-4.93, -5.48, 28.61], [-2.73, -4.31, 27.53], [-4.55, -7.05, 27.0], [-6.41, -7.66, 27.41], [-2.65, -6.33, 27.7], [-4.11, -5.15, 26.31]], "relaxed_positions_A": [[-5.66, -1.01, 6.94], [-7.55, -0.06, 7.91], [-5.66, -2.51, 8.02], [-7.55, -2.81, 7.84], [-5.66, -4.06, 9.15], [-5.66, -1.44, 9.47], [-7.55, -2.69, 10.65], [-9.44, -10.67, 10.63], [-3.77, -10.66, 10.63], [-5.66, -1.27, 12.04], [-5.66, -3.96, 11.92], [-7.55, -5.34, 13.3], [-5.66, -2.67, 13.3], [-7.55, -2.67, 13.3], [-5.66, -4.0, 14.64], [-5.66, -1.33, 14.64], [-7.55, -2.67, 15.97], [-5.66, -5.34, 15.97], [-7.55, -5.34, 15.97], [-5.66, -1.33, 17.31], [-5.66, -4.0, 17.31], [-7.55, -5.34, 18.64], [-5.66, -2.67, 18.64], [-7.55, -2.67, 18.64], [-5.61, -4.0, 19.97], [-5.64, -1.3, 19.95], [-7.57, -2.69, 21.31], [-5.69, -5.34, 21.3], [-7.55, -5.27, 21.19], [-5.64, -1.37, 22.59], [-5.7, -4.04, 22.64], [-7.58, -5.27, 24.07], [-5.71, -2.67, 23.96], [-7.61, -2.59, 23.8], [-5.67, -1.25, 25.19], [-1.89, -1.01, 6.94], [-3.77, -0.06, 7.91], [-1.89, -2.51, 8.02], [-3.77, -2.81, 7.84], [-1.89, -4.06, 9.15], [-1.89, -1.44, 9.47], [-3.78, -2.69, 10.65], [-5.66, -10.67, 10.63], [-7.55, -10.66, 10.63], [-1.89, -1.27, 12.04], [-1.89, -3.96, 11.92], [-3.77, -5.34, 13.3], [-1.89, -2.67, 13.3], [-3.77, -2.67, 13.3], [-1.89, -4.0, 14.64], [-1.89, -1.33, 14.64], [-3.77, -2.67, 15.97], [-1.89, -5.34, 15.97], [-3.77, -5.34, 15.97], [-1.89, -1.33, 17.31], [-1.89, -4.0, 17.31], [-3.77, -5.34, 18.64], [-1.89, -2.67, 18.64], [-3.77, -2.67, 18.64], [-1.94, -3.99, 19.98], [-1.91, -1.3, 19.95], [-3.79, -2.7, 21.31], [-9.42, -5.34, 21.31], [-3.77, -5.41, 21.37], [-1.97, -1.37, 22.6], [-1.88, -4.06, 22.66], [-3.85, -5.25, 24.03], [-1.94, -2.69, 23.98], [-3.82, -2.74, 23.87], [-1.96, -1.23, 25.2], [-5.66, -6.35, 6.94], [-7.55, -5.4, 7.91], [-5.66, -7.85, 8.02], [-7.55, -8.15, 7.84], [-5.66, -9.4, 9.15], [-5.66, -6.78, 9.47], [-7.55, -8.03, 10.65], [-5.66, -5.33, 10.63], [-7.55, -5.32, 10.63], [-5.66, -6.61, 12.04], [-5.66, -9.3, 11.92], [-3.77, 0.0, 13.3], [-5.66, -8.01, 13.3], [-7.55, -8.01, 13.3], [-5.66, -9.34, 14.64], [-5.66, -6.67, 14.64], [-7.55, -8.01, 15.97], [-1.89, 0.0, 15.97], [-3.77, 0.0, 15.97], [-5.66, -6.67, 17.31], [-5.66, -9.34, 17.31], [-3.77, 0.0, 18.64], [-5.66, -8.01, 18.64], [-7.55, -8.01, 18.64], [-5.64, -9.31, 20.05], [-5.66, -6.66, 19.96], [-7.53, -8.0, 21.28], [-1.88, -0.01, 21.34], [-7.55, -10.58, 21.35], [-5.83, -6.7, 22.59], [-5.52, -9.44, 22.86], [-3.8, -0.12, 23.95], [-5.62, -7.9, 23.91], [-7.47, -8.34, 24.04], [-5.53, -6.69, 25.25], [-9.44, -6.35, 6.94], [-3.77, -5.4, 7.91], [-9.44, -7.85, 8.02], [-3.77, -8.15, 7.84], [-9.44, -9.4, 9.15], [-9.44, -6.78, 9.47], [-3.78, -8.03, 10.65], [-1.89, -5.33, 10.63], [-3.77, -5.32, 10.63], [-9.44, -6.61, 12.04], [-9.44, -9.3, 11.92], [0.0, 0.0, 13.3], [-9.44, -8.01, 13.3], [-3.77, -8.01, 13.3], [-9.44, -9.34, 14.64], [-9.44, -6.67, 14.64], [-3.77, -8.01, 15.97], [-5.66, 0.0, 15.97], [0.0, 0.0, 15.97], [-9.44, -6.67, 17.31], [-9.44, -9.34, 17.31], [0.0, 0.0, 18.64], [-9.44, -8.01, 18.64], [-3.77, -8.01, 18.64], [-9.46, -9.31, 20.05], [-9.44, -6.66, 19.96], [-3.76, -8.01, 21.32], [-5.67, -0.01, 21.34], [-7.55, -0.04, 21.33], [-9.22, -6.71, 22.6], [-9.49, -9.46, 22.89], [-7.56, -0.14, 24.04], [-9.38, -7.92, 23.89], [-3.7, -7.82, 23.77], [-9.09, -6.86, 25.33], [-8.26, -6.86, 39.18], [-4.0, -8.19, 37.61], [-7.77, -8.18, 37.92], [-9.73, -9.0, 38.03], [-4.88, -10.04, 38.05], [-8.26, -6.85, 36.43], [-4.05, -8.2, 35.77], [-8.28, -6.86, 34.29], [-3.56, -9.53, 34.22], [-5.42, -10.33, 34.34], [-9.26, -8.73, 34.35], [-4.03, -8.19, 32.76], [-8.28, -6.86, 32.27], [-3.97, -8.37, 30.68], [-7.74, -8.02, 30.81], [-9.56, -8.94, 30.85], [-5.07, -10.12, 30.83], [-8.22, -6.79, 29.22], [-4.22, -8.05, 28.75], [-8.47, -7.0, 27.2], [-3.51, -9.76, 27.91], [-5.47, -10.1, 27.64], [-9.3, -8.88, 27.49], [-3.95, -8.55, 26.26], [-7.32, -9.52, 39.18], [-6.83, -0.19, 37.61], [-3.05, -0.17, 37.92], [-5.01, -1.0, 38.03], [-7.71, -2.04, 38.05], [-7.32, -9.52, 36.43], [-6.88, -0.19, 35.77], [-7.34, -9.53, 34.29], [-6.4, -1.52, 34.22], [-8.25, -2.32, 34.34], [-4.54, -0.72, 34.35], [-6.86, -0.19, 32.76], [-7.34, -9.53, 32.27], [-6.8, -0.09, 30.69], [-3.09, -0.32, 30.81], [-4.91, -1.09, 30.91], [-7.77, -2.03, 30.69], [-7.44, -9.55, 29.5], [-6.09, -0.39, 28.82], [-7.32, -9.31, 27.67], [-5.58, -1.54, 27.17], [-1.95, -4.07, 25.29], [-3.91, -0.3, 26.7], [-7.52, -0.97, 26.95], [-2.6, -1.52, 39.18], [-5.89, -2.85, 37.61], [-2.11, -2.84, 37.92], [-4.07, -3.67, 38.03], [-6.77, -4.7, 38.05], [-2.6, -1.52, 36.43], [-5.94, -2.86, 35.77], [-2.62, -1.52, 34.29], [-5.45, -4.19, 34.22], [-7.31, -4.99, 34.34], [-3.6, -3.39, 34.35], [-5.92, -2.85, 32.76], [-2.62, -1.52, 32.27], [-5.88, -2.96, 30.73], [-2.05, -2.79, 30.7], [-3.97, -3.65, 30.73], [-6.97, -4.72, 30.8], [-2.51, -1.41, 29.16], [-5.95, -2.93, 28.66], [-2.07, -1.36, 27.16], [-5.97, -4.25, 27.13], [-7.77, -4.99, 27.03], [-3.58, -2.69, 27.15], [-5.95, -3.98, 25.19], [-1.66, -4.19, 39.18], [-4.95, -5.52, 37.61], [-8.72, -5.51, 37.92], [-3.13, -6.34, 38.03], [-5.83, -7.37, 38.05], [-1.65, -4.18, 36.43], [-5.0, -5.53, 35.77], [-1.68, -4.19, 34.29], [-4.51, -6.86, 34.22], [-6.36, -7.66, 34.34], [-2.65, -6.06, 34.35], [-4.98, -5.52, 32.76], [-1.67, -4.19, 32.27], [-5.02, -5.45, 30.62], [-8.85, -5.58, 30.71], [-3.14, -6.35, 30.76], [-5.87, -7.41, 30.82], [-1.84, -4.21, 29.19], [-5.21, -5.5, 28.68], [-2.34, -4.25, 27.18], [-4.55, -6.95, 27.08], [-6.45, -7.57, 27.39], [-2.68, -6.28, 27.71], [-4.17, -5.0, 26.5]], "largest_force_eV_per_A": 0.073}, "notes_on_the_results": {"warnings": ["LaAlO₃'s bare levels, and so the dipole, are those of its partly filled plane, and may be far from a real surface's. So may the line-up, where the crystals hardly bond.", "The joined cell has rearranged, moving an atom of O in TaO₂ by 2.9 Å, and another search could end elsewhere.", "The crystals have begun to react or mix, and the values include that. These atoms have lost at least half of their shortest bonds to their own crystal, and are bonded to the other: 2 O of TaO₂ (from Ta to Al)."]}, "run_times": ["structure search with the learned potential PET-MAD and D3 (236 atoms): 958 s on 16 vCPUs (AMD EPYC).", "r²SCAN+rVV10 potentials and edges of a bulk crystal in our DFT code (5 atoms): 4 s on 16 vCPUs (AMD EPYC).", "HSE06 band edges of a bulk crystal in our DFT code (5 atoms): 5 s on 16 vCPUs (AMD EPYC).", "r²SCAN+rVV10 relaxation of a slab in our DFT code, 3 runs (96 to 236 atoms): 91 to 1,026 s each on 16 vCPUs (AMD EPYC).", "r²SCAN+rVV10 single point of a slab in our DFT code (236 atoms): 299 s on 60 vCPUs (AMD EPYC).", "r²SCAN+rVV10 single point of a slab in our DFT code, 2 runs (96 to 140 atoms): 172 to 275 s each on 16 vCPUs (Intel Xeon)."]}